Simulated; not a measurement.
{"material": "amorphous Ge₂₁Se₆₀S₁₉", "family": "chalcogenide glasses", "design": {"Ge": 21, "As": 0, "Sb": 0, "Si": 0, "Ga": 0, "chalcogens": {"Se": 76, "S": 24}}, "nominal_atomic_percent": {"Ge": 21, "Se": 60.04, "S": 18.96}, "method": "One small cell of this glass, which a learned potential quenched from the melt. r²SCAN-D3 in the DFT code relaxed the atoms without spin, in a cell whose volume the potential had set, and HSE06 was run on the result. A gap lies between a cell's highest filled and lowest empty levels at Γ. The gap without tail states leaves about four orbitals per hundred atoms out of each band. The formation energy is from the elements' crystals, with no correction. The quench is many orders of magnitude faster than any real melt's, and the glass has no hydrogen or pores, so a deposited film may be denser or lighter. This composition may crystallise or unmix when it is really melted. In tests r²SCAN-D3 lowered the potential's resting cells by 20 to 75 meV/atom, so the potential's structures are approximate.", "check_against_measurements": "None of these values has been checked against measurements.", "atoms_in_the_cell": {"Ge": 17, "S": 15, "Se": 48}, "shows_crystalline_order": false, "formation_energy_ev_per_atom": -0.101, "r2scan_gap_ev": 1.336, "r2scan_gap_without_tail_states_ev": 1.883, "hse06_gap_ev": 1.988, "hse06_gap_without_tail_states_ev": 2.533, "relaxation": {"converged": true, "steps": 61, "energy_change_ev": -3.559, "largest_force_left_ev_per_angstrom": 0.046}, "structure_from_the_learned_potential": {"cubic_cell_side_angstrom": 13.691, "positions_angstrom": {"Ge": [[10.495, 7.873, 11.433], [11.053, 7.49, 3.202], [12.433, 7.543, 5.877], [3.26, 8.434, 11.132], [10.008, 12.581, 2.253], [2.689, 7.435, 0.605], [4.138, 13.214, 3.1], [2.692, 11.415, 5.781], [8.088, 6.459, 4.931], [8.293, 2.187, 9.353], [8.644, 4.985, 11.384], [12.647, 13.549, 0.976], [4.594, 11.67, 8.85], [5.529, 6.361, 2.241], [9.523, 8.511, 7.947], [4.077, 9.722, 2.71], [11.533, 1.601, 7.651]], "S": [[3.531, 5.594, 1.556], [5.93, 13.02, 4.486], [8.871, 7.175, 2.91], [0.96, 6.863, 12.973], [5.927, 8.546, 2.122], [4.673, 2.749, 6.318], [12.308, 8.865, 10.566], [10.4, 10.593, 7.714], [9.61, 1.747, 11.125], [6.783, 12.597, 12.604], [4.166, 8.63, 13.143], [6.898, 0.377, 0.341], [5.147, 8.304, 9.954], [9.104, 4.855, 5.785], [12.218, 5.943, 4.312]], "Se": [[4.235, 4.625, 7.459], [8.497, 2.968, 12.623], [8.289, 10.978, 1.933], [9.21, 1.355, 7.334], [1.828, 0.948, 12.692], [11.814, 10.966, 11.061], [10.2, 8.674, 13.676], [12.221, 11.716, 2.413], [9.978, 11.532, 9.659], [3.111, 2.558, 4.882], [10.945, 5.558, 11.46], [2.118, 4.262, 8.441], [1.92, 8.789, 2.379], [0.95, 3.12, 6.745], [4.335, 11.65, 1.336], [7.191, 6.482, 12.57], [6.995, 5.102, 0.796], [4.606, 9.384, 8.096], [7.753, 8.397, 6.35], [7.904, 4.534, 9.18], [1.994, 6.43, 11.064], [9.463, 13.644, 4.329], [0.179, 12.935, 12.716], [1.847, 10.271, 10.644], [1.962, 12.747, 3.976], [5.798, 5.734, 4.496], [12.385, 3.778, 7.269], [3.559, 11.867, 11.001], [7.359, 0.832, 3.72], [6.815, 12.549, 8.998], [3.493, 13.066, 7.309], [11.241, 6.874, 7.818], [10.39, 0.454, 0.502], [4.148, 1.775, 2.301], [11.395, 9.323, 4.679], [4.916, 1.318, 0.059], [12.647, 13.624, 6.35], [4.417, 9.943, 5.075], [0.094, 1.627, 2.1], [13.635, 12.971, 8.399], [8.543, 8.254, 10.126], [1.038, 8.035, 6.322], [12.406, 0.863, 9.727], [0.785, 10.342, 6.808], [12.07, 7.693, 1.057], [8.191, 10.979, 13.251], [6.188, 1.043, 9.61], [0.765, 2.694, 0.127]]}}, "structure_relaxed_by_dft": {"cubic_cell_side_angstrom": 13.691, "positions_angstrom": {"Ge": [[10.676, 7.45, 11.546], [11.555, 7.51, 3.219], [12.848, 7.602, 5.903], [3.485, 8.297, 11.368], [9.859, 12.572, 2.609], [2.901, 7.308, 0.881], [4.277, 13.269, 3.251], [2.461, 11.597, 5.797], [8.715, 5.968, 4.974], [8.173, 2.04, 9.314], [8.565, 4.718, 11.468], [12.072, 0.368, 1.108], [4.486, 11.724, 8.917], [5.806, 6.252, 2.376], [9.88, 8.141, 7.922], [4.144, 9.635, 3.069], [11.461, 2.014, 7.531]], "S": [[3.778, 5.498, 1.861], [5.573, 0.02, 5.057], [9.567, 6.579, 2.998], [1.259, 6.668, 13.177], [6.024, 8.455, 2.653], [3.926, 3.446, 5.644], [12.49, 8.322, 10.527], [10.656, 10.303, 7.736], [9.106, 1.443, 11.244], [6.413, 11.635, 12.564], [4.393, 8.473, 13.401], [6.106, 13.685, 12.443], [5.411, 8.58, 10.272], [9.252, 3.809, 5.403], [13.168, 6.251, 4.123]], "Se": [[3.814, 5.544, 6.247], [7.936, 2.737, 12.603], [8.468, 10.836, 1.823], [9.42, 0.864, 7.702], [0.859, 0.812, 12.279], [12.288, 10.472, 10.956], [10.221, 8.562, 13.614], [12.214, 12.16, 2.518], [10.356, 11.12, 9.732], [1.94, 3.3, 4.681], [10.906, 5.113, 11.824], [1.821, 5.446, 7.603], [2.028, 8.718, 2.564], [0.886, 3.393, 6.75], [4.755, 11.495, 1.77], [7.109, 6.359, 12.395], [7.41, 5.373, 0.861], [4.826, 9.399, 8.318], [8.041, 7.739, 6.44], [8.136, 4.398, 9.147], [2.442, 6.146, 11.374], [9.12, 12.881, 4.839], [12.314, 0.105, 12.438], [1.949, 10.001, 10.748], [2.004, 13.016, 3.97], [6.532, 5.101, 4.323], [11.434, 3.544, 5.701], [3.456, 11.756, 11.093], [7.475, 0.78, 4.264], [6.659, 12.66, 8.807], [3.182, 13.104, 7.49], [11.424, 6.407, 7.415], [9.765, 0.892, 1.372], [4.579, 1.511, 1.892], [11.653, 9.314, 4.771], [4.232, 0.599, 13.448], [13.112, 0.445, 6.866], [4.202, 10.038, 5.397], [0.103, 1.875, 1.826], [0.17, 0.641, 9.167], [8.837, 7.872, 10.069], [1.06, 8.451, 7.034], [12.606, 2.665, 9.524], [0.493, 10.729, 6.812], [12.266, 8.103, 1.029], [8.468, 11.19, 13.18], [5.987, 1.256, 8.858], [0.604, 2.836, 13.437]]}}, "run_times": ["a learned potential's quench at 0.5 K/ps in LAMMPS, 4 melts to a run, 4 runs (400 to 401 atoms): 4,556 to 4,657 s each on 4 vCPUs (AMD EPYC, Intel Xeon).", "a learned potential's quench of 6 small cells in LAMMPS (80 atoms): 283 s on 4 vCPUs (Intel Xeon).", "r²SCAN-D3 relaxation, 6 runs (78 to 80 atoms): 217 to 515 s each on 16 vCPUs (AMD EPYC, Intel Xeon).", "r²SCAN-D3 single point, 6 runs (78 to 80 atoms): 9 to 36 s each on 16 vCPUs (AMD EPYC, Intel Xeon).", "HSE06 single point, 6 runs (78 to 80 atoms): 28 to 117 s each on 16 vCPUs (AMD EPYC, Intel Xeon)."]}